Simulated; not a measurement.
{"formula": "Ir2SnGe", "space_group": "P2_1/c", "property": "plasma frequency and Fermi velocity", "method": {"name": "r²SCAN", "program": "The DFT code and BoltzTraP2 26.3.1", "known_error": "In our tests on 28 metals, its plasma frequencies missed the measured ones by 13% in the median and were mostly too high, most of all in the magnets Fe and FeSn, at 1.7 and 2.6 times the measured."}, "notes": ["BoltzTraP2 interpolated the bands from 4305 irreducible k-points. The sums over the Fermi surface are at 300 K, without spin–orbit coupling. The plasma frequency is Drude's, unscreened. All electrons are taken to have one mean free path λ, which isn't calculated. Correlations that make electrons heavier are left out."], "caution": "The crystal's structure or ground state is in some doubt; see the notes after the results.", "structure": {"cell": {"a": 7.376, "b": 6.571, "c": 5.679, "beta": 90.1}, "sites": [["Ir", "4e", 0.0969, 0.2158, 0.006], ["Ir", "4e", 0.3362, 0.7238, 0.4927], ["Sn", "4e", 0.3801, 0.098, 0.2841], ["Ge", "4e", 0.1199, 0.5572, 0.2025]], "relaxed_in": "r²SCAN", "starting_structure": "a guess, made by putting other elements into another crystal's structure, and relaxing or resizing it with learned potentials"}, "values": {"plasma_frequency_eV": 4.09, "rms_fermi_velocity_1e5_m_per_s": 5.4, "resistivity_times_mean_free_path_1e-16_ohm_m2": 17.0, "lowest_plasma_frequency_eV": 3.11, "highest_plasma_frequency_eV": 5.22, "resistivity_times_mean_free_path_along_best_axis_1e-16_ohm_m2": 11.4, "resistivity_times_mean_free_path_along_worst_axis_1e-16_ohm_m2": 24.6}, "ground_state": {"method": "r²SCAN", "program": "dft", "energy_above_hull_meV_per_atom": 0, "magnetic_order": "none"}, "notes_on_the_results": {"notes": ["The plasma frequency is 5.22 eV at 3° from a, 3.64 along b and 3.11 at 3° from the normal to the ab plane, with a root mean square of 4.09. On their own k-mesh, these sums have 0.38 states per eV and atom at the Fermi level.", "The resistivity times λ is 11.4 × 10⁻¹⁶ Ω m² at 3° from a, 21.0 along b and 24.6 at 3° from the normal to the ab plane, with a harmonic mean of 17.0.", "The remaining notes are on the crystal's structure and ground state.", "Learned potentials relaxed some other structures of this formula and put them higher, and DFT didn't calculate them, so one may still be lower."]}, "run_times": {"this_property": ["r²SCAN single point with band energies, 14 runs (16 atoms, 160 k-points): from 26 s (bands at 86 k-points) to 99 s (bands at 861 k-points) on 16 vCPUs, summing to 15 min.", "BoltzTraP2, band interpolation and Boltzmann transport, 4 runs (16 atoms, 6 bands): from 2 s (86 irreducible k-points) to 10 s (1,554 irreducible k-points) on 4 vCPUs (AMD EPYC), summing to 18 s.", "BoltzTraP2, band interpolation and Boltzmann transport (16 atoms, 6 bands, 4,305 irreducible k-points): 35 s on 32 vCPUs (AMD EPYC).", "Together these used 4.3 vCPU-hours."]}}